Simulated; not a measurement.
{"formula": "SrS3O10", "space_group": "P2_1/c", "property": "effective masses", "method": {"name": "r²SCAN without spin–orbit coupling or phonons, as the bare bands' conductivity masses, averaged over each edge's carriers at 300 K", "program": "The DFT code and BoltzTraP2 26.3.1", "known_error": "We have no test on bands as narrow as its holes', whose masses depend strongly on the functional, and whose real carriers often hop as small polarons, while in our tests the electrons' masses of 12 semiconductors were 8% off HSE06's."}, "notes": ["A carrier's mass is the harmonic mean over directions.", "The distance to the next band is the least at one k-point, among the states within 0.1 eV of the edge.", "A density-of-states mass gives the effective density of states at 300 K, and can lie under the conductivity mass where a band isn't parabolic.", "Values are capped at 50 mₑ. A heavier mass is only rough, and the interpolation's noise can make it far too light.", "Coordinates of k are in the reciprocal axes of the conventional cell.", "The remaining notes are on the crystal's structure and ground state.", "The gap in r²SCAN is typically 20 to 30% too narrow, by our tests."], "structure": {"cell": {"a": 8.759, "b": 9.324, "c": 13.391, "beta": 128.82}, "sites": [["Sr", "4e", 0.2273, 0.2236, 0.0245], ["S", "4e", 0.0505, 0.0783, 0.2128], ["S", "4e", 0.2967, 0.62, 0.1339], ["S", "4e", 0.3438, 0.6638, 0.4954], ["O", "4e", 0.0094, 0.5709, 0.6776], ["O", "4e", 0.104, 0.6619, 0.0854], ["O", "4e", 0.1057, 0.1607, 0.149], ["O", "4e", 0.1555, 0.109, 0.3459], ["O", "4e", 0.1776, 0.646, 0.3478], ["O", "4e", 0.3179, 0.5637, 0.5647], ["O", "4e", 0.3251, 0.0302, 0.6272], ["O", "4e", 0.3101, 0.679, 0.0168], ["O", "4e", 0.4555, 0.6924, 0.2481], ["O", "4e", 0.4772, 0.1623, 0.9865]], "relaxed_in": "r²SCAN", "starting_structure": "a guess, made by putting other elements into another crystal's structure, and relaxing or resizing it with learned potentials"}, "values": {"electron_mass_mₑ": 0.96, "electron_masses_by_direction_mₑ": {"at 22° from [101]": 0.87, "along b": 1.0, "at 7° from [10−1]": 1.0}, "electron_density_of_states_mass_mₑ": 0.9, "effective_density_of_conduction_states_at_300_K_per_cm3": 2.2e+19, "conduction_bottom_at": "Γ", "distance_to_the_next_conduction_band_eV": 0.28, "hole_mass_mₑ": 15, "hole_masses_by_direction_mₑ": {"at 10° from the normal to the bc plane": 7.7, "along b": 14, "at 10° from c": "over 50"}, "hole_density_of_states_mass_mₑ": 12, "effective_density_of_valence_states_at_300_K_per_cm3": 1e+21, "valence_top_at": "zone-boundary point k = (0.5, 0, 0)", "distance_to_the_next_valence_band_eV": 0.0}, "ground_state": {"method": "r²SCAN", "program": "dft", "energy_above_hull_meV_per_atom": 0, "magnetic_order": "none"}, "notes_on_the_results": {"notes": ["The valence band comes within 0.02 eV of its top at Γ too.", "Holes, whose edge lies at the zone-boundary point k = (0.5, 0, 0): 7.73 mₑ at 10° from the normal to the bc plane, 13.8 along b and over 540 at 10° from c, with a harmonic mean of 14.7. Their band comes within 0.02 eV of that edge at Γ, where the gap counts as direct. Their density-of-states mass, with all bands and valleys, is 12.0 mₑ. At the edge's own wavevector, the next band lies 0.12 eV lower. Among the states within 0.1 eV of the edge, that vertical distance falls to zero."]}, "run_times": {"this_property": ["r²SCAN single point with band energies, 6 runs (56 atoms, 12 k-points): from 10 s (bands at 1 k-point) to 2.8 min (bands at 320 k-points) on 16 vCPUs (AMD EPYC), summing to 8.8 min.", "BoltzTraP2, band interpolation and Boltzmann transport (56 atoms, 12 bands, 408 irreducible k-points): 4 s on 4 vCPUs (Intel Xeon).", "Together these used 2.3 vCPU-hours."]}}